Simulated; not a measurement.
{"material": "Pnma Cr₃C(011) on Fddd Sc₂Se₃(001)", "family": "metals on semiconductors and insulators", "design": {"substrate": "Sc2Se3", "film": "Cr3C", "fit": 1}, "method": "One abrupt interface between two stoichiometric slabs in vacuum, at 0 K, with the film strained to the substrate. Indices are on the axes of each space group's standard setting. Each crystal was relaxed beforehand in r²SCAN+rVV10 in VASP. The learned potential PET-MAD ranked its faces and endings, and with D3 chose the arrangement, and but for magnetic metals and some other magnets set the film's thinning and inner displacements and each slab's far face, which DFT holds as they are. r²SCAN+rVV10 in our DFT code (PAW, 480 eV, dipole correction) relaxed up to 6 Å on each side of the interface, and the same atoms of each slab alone, for up to three pairs of endings. The values are those of the pair with the highest work of separation less the cost of its two cuts, which is the potential's less what the bare slabs gain in DFT. Band edges are those of the unstrained bulk crystals in HSE06, plus any spin–orbit shift from r²SCAN in VASP, lined up by the atoms' potentials in each slab's middle, and followed to the interface along any field there.", "check_against_measurements": {"summary": "The barriers were compared with published measurements on 249 pairs, whatever face was measured and with a pair's two barriers related by its measured gap, and were 0.45 eV off for electrons and 0.53 for holes (root mean square), with the largest misses on wide gaps. Their differences between two substrates under one metal beat predicting none, though for electrons only narrowly without the gaps of over 5 eV, but those between two metals on one substrate didn't: they were 0.44 eV off against 0.38, though 70% of those measured at 0.2 eV or more had the right sign. The works were compared with those of 62 pairs, mostly from liquid drops on ceramics or glass and then raised by 28% (the median by which the solid metals' calculated surface energies exceed their liquids' measured surface tensions), and were 0.76 J/m² too high on average, most of all on nitrides, SiC and diamond, and their differences were worse than predicting none (1.04 against 0.54 J/m²). The dipole is unchecked. Where two metals' barriers were calculated to differ by 0.65 eV or more, the measured difference was typically a third of that, so a ranking of metals is the calculation's, and may not hold in real contacts. The 25 electron barriers that were calculated at 0.6 eV or less, with 1.5 eV or more for holes, were 0.5 eV too low on average. About a fifth of the library was added after this comparison: most of its magnets, ordered alloys and semimetals, every crystal of over 24 atoms, and those with Pr, Nd or a noble gas. Eleven electron barriers with those metals, seven of them Cr's, were then 0.77 eV off, or 0.43 without Cr on BN, which was 2.2 eV too low. Three more were stopped unfinished.", "properties": {"electron barrier": {"bar": "missed, with an error in a change of substrate of 0.63 eV, against a bar of 0.40 and 1.31 for predicting no change", "least_change_taken_as_resolved": "0.65 eV"}, "hole barrier": {"bar": "missed, with an error in a change of substrate of 0.80 eV, against a bar of 0.40 and 1.71 for predicting no change", "least_change_taken_as_resolved": "0.8 eV"}}, "failed": {"a barrier's change between two metals on one substrate": "an error of 0.44 eV, against a bar of 0.40 and 0.38 for predicting no change", "work of separation": "an error in a change of 1.04 J/m², against a bar of 0.45 and 0.54 for predicting no change"}}, "known_limit": "Against measurements of liquid metals on crystals with a gap, this method's works of separation did worse than predicting no change. They are those of ideal, clean faces, and can be many times the measured ones, above all on diamond, SiC and nitrides. Our DFT code often warns that a k-mesh, which is shifted off Γ, lacks the crystal's symmetry. For 107 bulk crystals with that warning, the HSE06 gaps were within 0.1 eV of VASP's. Its effect on the slabs is untested.", "warnings": ["Nothing tests how far the two crystals would react in time, or whether this interface could be grown. Other faces, endings or oxygen contents can give very different values."], "caution": "Some of these results are doubtful; see the notes after them.", "substrate": {"formula": "Sc2Se3", "space_group": "Fddd", "lattice_lengths_A": [7.689, 10.84, 23.003], "face": "(001)", "cells_in_the_ending": 1, "outer_planes_before_relaxing": "ScSe₂, Sc₂Se₂ at 1.9 Å", "on_the_relaxed_bare_face": "each element's outermost atom lies at a depth of 0.0 Å for Se and 0.3 Å for Sc", "hse06_gap_eV": 1.25, "r2scan_rvv10_gap_without_spin_orbit_coupling_eV": 0.9, "spin_orbit_coupling_included": true, "bare_ionisation_energy_eV": 5.46, "bare_electron_affinity_eV": 4.21}, "film": {"formula": "Cr3C", "space_group": "Pnma", "lattice_lengths_A": [5.187, 6.558, 4.47], "face": "(011)", "cells_in_the_ending": 1, "outer_planes_before_relaxing": "Cr₂, Cr₂ at 0.4 Å, Cr₂C₂ at 1.0 Å, Cr₂C₂ at 2.0 Å", "on_the_relaxed_bare_face": "each element's outermost atom lies at a depth of 0.0 Å for Cr and 0.5 Å for C", "note": "The lattice lengths are the unstrained crystal's, and the bare levels the strained film's.", "bare_work_function_eV": 4.68}, "fit": "2 cells of Cr₃C(011) on 2 of Sc₂Se₃(001), with [01-1] along [100], in 83.3 Å² and 208 atoms; the film is strained by +4.5% and −3.1% in the plane and −0.1% along its normal", "values": {"electron_barrier_eV": 0.25, "hole_barrier_eV": 1.0, "work_of_separation_J_per_m2": 2.02, "shortest_distance_across_A": 2.43, "interface_dipole_eV": 0.22}, "standard_errors": {"electron_barrier_eV": 0.2, "hole_barrier_eV": 0.2, "interface_dipole_eV": 0.2}, "definitions": {"electron_barrier_eV": "The substrate's conduction edge less the Fermi level.", "hole_barrier_eV": "The Fermi level less the substrate's valence edge.", "work_of_separation_J_per_m2": "The energy to part the interface into two relaxed slabs, with the film still strained.", "shortest_distance_across_A": "The shortest distance between an atom of the substrate and one of the film.", "interface_dipole_eV": "How far joining raises the film's levels against the substrate's, from where a common vacuum level puts them.", "standard_errors": "Rough allowances for tied endings, a field in a slab, charge in r²SCAN's bands or a semimetal's gap on the k-mesh. They aren't statistical, and leave out the method's own error."}, "search": ["the learned potential PET-MAD, with D3's dispersion, relaxed 32 placings of 2 pairs of endings, and has a work of separation of 2.12 J/m² for this one", "Sc₂Se₃ ends, before relaxing and in one cell of its face, in ScSe₂, Sc₂Se₂ at 1.9 Å", "Cr₃C ends, before relaxing and in one cell of its face, in Cr₂, Cr₂ at 0.4 Å, Cr₂C₂ at 1.0 Å, Cr₂C₂ at 2.0 Å"], "other_endings": ["in the same DFT with Cr₃C ending in Cr₂C₂, Cr₂ at 0.7 Å, Cr₂ at 1.1 Å, Cr₂ at 1.8 Å, which ranks 0.24 J/m² behind: electron barrier 0.22 eV, hole barrier 1.03 eV, dipole −0.28 eV and work of separation 1.63 J/m², with a bare work function of 4.14 eV for Cr₃C and C–Sc nearest across (its joined cell's furthest atom, of Sc, moved 0.55 Å; less sure, for charge in r²SCAN's own bands)"], "bonding": "shortest distance across 2.43 Å (Cr–Se, the film's atom first); contacts within 1.17 times their covalent radii and 0.7 Å of both atoms' shortest: Cr–Se 9.6 per nm² at 2.43–2.46 Å, C–Sc 2.4 per nm² at 2.46 Å, Cr–Sc 7.2 per nm² at 2.69–3.06 Å", "structure": {"cell_A": [[-4.448, 6.271, 0.0], [-8.842, -6.271, 0.0], [0.0, 0.0, 50.4]], "symbols": "Sc Se Se Sc Se Se Sc Se Se Sc Sc Se Se Sc Se Se Sc Se Se Sc Sc Se Se Sc Se Se Sc Se Se Sc Sc Se Se Sc Se Se Sc Se Se Sc Sc Se Se Sc Se Se Sc Se Se Sc Sc Se Se Sc Se Se Sc Se Se Sc Sc Se Se Sc Se Se Sc Se Se Sc Sc Se Se Sc Se Se Sc Se Se Sc Cr Cr Cr Cr C C Cr Cr Cr Cr C C Cr Cr Cr Cr Cr Cr Cr Cr C C Cr Cr Cr Cr C C Cr Cr Cr Cr Cr Cr Cr Cr C C Cr Cr Cr Cr C C Cr Cr Cr Cr Cr Cr Cr Cr C C Cr Cr Cr Cr C C Cr Cr Cr Cr Cr Cr Cr Cr C C Cr Cr Cr Cr C C Cr Cr Cr Cr Cr Cr Cr Cr C C Cr Cr Cr Cr C C Cr Cr Cr Cr Cr Cr Cr Cr C C Cr Cr Cr Cr C C Cr Cr Cr Cr Cr Cr Cr Cr C C Cr Cr Cr Cr C C Cr Cr Cr Cr", "substrate_atoms": 80, "positions_from_the_learned_potential_A": [[-11.07, -3.13, 7.43], [-8.99, -1.66, 7.06], [-4.3, 1.65, 7.06], [-7.75, -3.13, 8.92], [-1.09, 1.52, 9.07], [-12.2, -1.52, 9.07], [-9.97, 0.01, 8.93], [-4.42, 1.61, 10.88], [-8.87, -1.61, 10.88], [-2.23, 3.14, 10.97], [-5.55, 3.14, 12.83], [-3.33, 4.67, 12.85], [-9.96, -4.67, 12.85], [-0.0, 0.0, 14.71], [-8.84, -1.58, 14.74], [-4.45, 1.58, 14.74], [-2.22, 3.14, 14.77], [-9.92, -4.72, 16.62], [-3.37, 4.72, 16.62], [-5.55, 3.14, 16.65], [-6.64, -0.0, 18.58], [-4.47, 1.58, 18.6], [-8.82, -1.58, 18.6], [-3.32, 0.0, 20.46], [-3.35, 4.72, 20.49], [-1.1, 1.55, 20.49], [-5.55, 3.14, 20.52], [-8.86, -1.53, 22.38], [-4.43, 1.53, 22.38], [-6.64, -0.0, 22.4], [-3.33, -0.01, 24.3], [-1.12, 1.55, 24.31], [-12.16, -1.56, 24.31], [-2.23, 3.12, 26.12], [-4.41, 1.56, 26.23], [-8.89, -1.59, 26.24], [-13.27, -0.0, 26.15], [-3.48, 4.56, 28.05], [-9.78, -4.6, 28.05], [-3.15, 0.1, 28.11], [-4.42, -3.13, 7.43], [-2.35, -1.66, 7.06], [-10.95, 1.65, 7.06], [-5.55, 3.14, 8.92], [-7.74, 1.52, 9.07], [-5.56, -1.52, 9.07], [-3.32, 0.01, 8.93], [-6.62, -4.67, 10.88], [-6.67, 4.67, 10.88], [-4.42, -3.14, 10.97], [-7.74, -3.14, 12.83], [-5.53, -1.6, 12.85], [-7.76, 1.6, 12.85], [-6.65, 0.0, 14.71], [-6.65, 4.69, 14.74], [-6.64, -4.69, 14.74], [-8.87, 3.14, 14.77], [-7.72, 1.55, 16.62], [-5.57, -1.55, 16.62], [-7.74, -3.14, 16.65], [0.0, 0.0, 18.58], [-6.66, -4.69, 18.6], [-6.63, 4.69, 18.6], [-9.97, 0.0, 20.46], [-5.54, -1.55, 20.49], [-7.75, 1.55, 20.49], [-7.74, -3.14, 20.52], [-2.21, -1.53, 22.38], [-11.08, 1.53, 22.38], [-0.0, -0.0, 22.4], [-9.96, 0.0, 24.3], [-7.76, 1.57, 24.35], [-5.55, -1.54, 24.36], [-4.43, -3.09, 26.18], [-11.07, 1.55, 26.23], [-6.64, 4.71, 26.24], [-6.68, 0.03, 26.22], [-5.45, -1.44, 28.09], [-7.93, 1.55, 28.09], [-10.12, -0.14, 28.11], [-6.45, 1.92, 43.34], [-6.32, -2.7, 43.34], [-8.9, -2.51, 43.24], [-10.2, 1.28, 43.24], [-8.27, 1.06, 42.82], [-4.91, -1.27, 42.81], [-6.76, -0.41, 42.67], [-8.47, 3.09, 42.67], [-9.08, -0.57, 41.97], [-7.52, -4.18, 41.97], [-7.62, -2.11, 41.69], [-11.0, 0.21, 41.7], [-7.15, 1.42, 41.14], [-5.61, -2.2, 41.13], [-9.42, -2.84, 40.8], [-9.71, 1.67, 40.8], [-7.82, 3.67, 40.1], [-7.51, -0.83, 40.1], [-10.09, -0.51, 39.65], [-7.24, -3.2, 39.64], [-5.19, -3.25, 39.26], [-6.3, 0.67, 39.26], [-8.16, 1.45, 38.91], [-5.3, -1.24, 38.9], [-10.52, 1.44, 38.21], [-8.94, -2.15, 38.21], [-9.04, -0.14, 37.93], [-7.93, -4.08, 37.92], [-4.13, -2.89, 37.52], [-7.0, -0.24, 37.54], [-10.84, -0.8, 37.08], [-6.75, -2.56, 37.08], [-4.81, -0.58, 36.39], [-8.9, 1.18, 36.39], [-7.07, -4.76, 35.95], [-8.65, -1.14, 35.93], [-6.62, -1.24, 35.54], [-7.72, 2.71, 35.55], [-5.13, -2.82, 35.27], [-6.71, 0.77, 35.26], [-7.49, -2.83, 34.55], [-10.36, -0.14, 34.56], [-10.47, 1.86, 34.21], [-9.35, -2.06, 34.23], [-5.56, -0.87, 33.81], [-8.42, 1.82, 33.82], [-7.84, -5.05, 33.34], [-8.16, -0.54, 33.38], [-6.21, 1.45, 32.68], [-5.94, -3.07, 32.69], [-8.52, -2.79, 32.34], [-10.09, 0.77, 32.33], [-8.05, 0.77, 31.77], [-4.69, -1.56, 31.77], [-6.65, -0.83, 31.56], [-8.09, 2.87, 31.56], [-8.94, -0.94, 30.82], [-7.19, -4.43, 30.79], [-7.48, -2.4, 30.63], [-10.73, 0.01, 30.5], [-6.79, 1.22, 30.2], [-5.53, -2.6, 30.21], [-9.25, -3.25, 30.05], [-9.3, 1.47, 30.14], [-10.87, -1.22, 43.34], [-1.9, 0.44, 43.34], [-4.47, 0.63, 43.24], [-5.78, 4.42, 43.24], [-3.84, 4.19, 42.82], [-9.33, -4.41, 42.81], [-2.33, 2.72, 42.67], [-12.89, -0.04, 42.67], [-4.66, 2.57, 41.97], [-3.1, -1.04, 41.97], [-3.2, 1.03, 41.69], [-6.58, 3.34, 41.7], [-11.57, -1.72, 41.14], [-1.19, 0.94, 41.13], [-5.0, 0.29, 40.8], [-5.28, 4.81, 40.8], [-12.24, 0.53, 40.1], [-3.09, 2.31, 40.1], [-5.67, 2.62, 39.65], [-2.82, -0.07, 39.64], [-0.77, -0.12, 39.26], [-10.72, -2.46, 39.26], [-3.74, 4.59, 38.91], [-9.72, -4.38, 38.9], [-6.1, 4.58, 38.21], [-4.51, 0.99, 38.21], [-4.61, 2.99, 37.93], [-3.5, -0.95, 37.92], [-8.55, -6.03, 37.52], [-2.58, 2.9, 37.54], [-6.42, 2.34, 37.08], [-2.33, 0.58, 37.08], [-9.23, -3.72, 36.39], [-4.48, 4.32, 36.39], [-2.65, -1.62, 35.95], [-4.23, 1.99, 35.93], [-2.2, 1.9, 35.54], [-12.14, -0.43, 35.55], [-0.71, 0.31, 35.27], [-11.13, -2.36, 35.26], [-3.07, 0.32, 34.56], [-5.93, 3.0, 34.55], [-6.04, 5.01, 34.23], [-4.91, 1.08, 34.21], [-9.99, -4.02, 33.82], [-3.98, 4.96, 33.82], [-3.41, -1.89, 33.38], [-3.72, 2.59, 33.34], [-10.66, -1.71, 32.7], [-1.48, 0.09, 32.7], [-4.01, 0.37, 32.32], [-5.62, 3.97, 32.34], [-3.61, 3.88, 31.72], [-9.09, -4.71, 31.72], [-2.19, 2.28, 31.49], [-12.5, -0.32, 31.49], [-4.52, 2.18, 30.79], [-2.78, -1.28, 30.82], [-3.09, 0.73, 30.5], [-6.33, 3.12, 30.63], [-11.15, -1.96, 30.18], [-1.08, 0.46, 30.18], [-4.93, -0.14, 30.13], [-4.95, 4.52, 30.05]], "relaxed_positions_A": [[-11.07, -3.13, 7.43], [-8.99, -1.66, 7.06], [-4.3, 1.65, 7.06], [-7.75, -3.13, 8.92], [-1.09, 1.52, 9.07], [-12.2, -1.52, 9.07], [-9.97, 0.01, 8.93], [-4.42, 1.61, 10.88], [-8.87, -1.61, 10.88], [-2.23, 3.14, 10.97], [-5.55, 3.14, 12.83], [-3.33, 4.67, 12.85], [-9.96, -4.67, 12.85], [0.0, 0.0, 14.71], [-8.84, -1.58, 14.74], [-4.45, 1.58, 14.74], [-2.22, 3.14, 14.77], [-9.92, -4.72, 16.62], [-3.37, 4.72, 16.62], [-5.55, 3.14, 16.65], [-6.64, 0.0, 18.58], [-4.47, 1.58, 18.6], [-8.82, -1.58, 18.6], [-3.32, 0.0, 20.46], [-3.35, 4.72, 20.49], [-1.1, 1.55, 20.49], [-5.55, 3.14, 20.52], [-8.86, -1.53, 22.38], [-4.43, 1.53, 22.38], [-6.64, 0.0, 22.4], [-3.33, -0.01, 24.33], [-1.11, 1.52, 24.32], [-12.15, -1.56, 24.31], [-2.21, 3.11, 26.12], [-4.39, 1.57, 26.23], [-8.87, -1.57, 26.22], [-13.27, -0.03, 26.17], [-3.47, 4.51, 28.06], [-9.75, -4.61, 28.06], [-3.14, 0.11, 28.13], [-4.42, -3.13, 7.43], [-2.35, -1.66, 7.06], [-10.95, 1.65, 7.06], [-5.55, 3.14, 8.92], [-7.74, 1.52, 9.07], [-5.56, -1.52, 9.07], [-3.32, 0.01, 8.93], [-6.62, -4.67, 10.88], [-6.67, 4.67, 10.88], [-4.42, -3.14, 10.97], [-7.74, -3.14, 12.83], [-5.53, -1.6, 12.85], [-7.76, 1.6, 12.85], [-6.65, 0.0, 14.71], [-6.65, 4.69, 14.74], [-6.64, -4.69, 14.74], [-8.87, 3.14, 14.77], [-7.72, 1.55, 16.62], [-5.57, -1.55, 16.62], [-7.74, -3.14, 16.65], [0.0, 0.0, 18.58], [-6.66, -4.69, 18.6], [-6.63, 4.69, 18.6], [-9.97, 0.0, 20.46], [-5.54, -1.55, 20.49], [-7.75, 1.55, 20.49], [-7.74, -3.14, 20.52], [-2.21, -1.53, 22.38], [-11.08, 1.53, 22.38], [0.0, 0.0, 22.4], [-9.96, 0.01, 24.33], [-7.77, 1.57, 24.35], [-5.57, -1.52, 24.37], [-4.45, -3.1, 26.2], [-11.08, 1.54, 26.23], [-6.66, 4.7, 26.22], [-6.66, 0.06, 26.25], [-5.45, -1.43, 28.11], [-7.95, 1.57, 28.12], [-10.13, -0.14, 28.13], [-6.47, 1.94, 43.34], [-6.33, -2.68, 43.35], [-8.91, -2.49, 43.24], [-10.22, 1.3, 43.24], [-8.28, 1.08, 42.82], [-4.92, -1.25, 42.81], [-6.77, -0.39, 42.68], [-8.48, 3.11, 42.67], [-9.09, -0.55, 41.98], [-7.54, -4.16, 41.97], [-7.63, -2.09, 41.7], [-11.01, 0.23, 41.7], [-7.17, 1.44, 41.15], [-5.63, -2.18, 41.14], [-9.44, -2.82, 40.81], [-9.72, 1.69, 40.81], [-7.83, 3.69, 40.11], [-7.53, -0.81, 40.11], [-10.11, -0.49, 39.66], [-7.25, -3.18, 39.65], [-5.2, -3.23, 39.26], [-6.32, 0.69, 39.27], [-8.17, 1.47, 38.92], [-5.32, -1.22, 38.91], [-10.54, 1.46, 38.21], [-8.95, -2.13, 38.21], [-9.05, -0.12, 37.94], [-7.94, -4.07, 37.92], [-4.14, -2.87, 37.52], [-7.01, -0.22, 37.54], [-10.86, -0.78, 37.09], [-6.76, -2.54, 37.08], [-4.83, -0.57, 36.39], [-8.91, 1.2, 36.4], [-7.09, -4.74, 35.96], [-8.67, -1.12, 35.94], [-6.63, -1.22, 35.54], [-7.74, 2.73, 35.55], [-5.15, -2.8, 35.27], [-6.73, 0.79, 35.27], [-7.47, -2.81, 34.52], [-10.37, -0.14, 34.55], [-10.47, 1.87, 34.23], [-9.36, -2.06, 34.25], [-5.54, -0.87, 33.83], [-8.42, 1.81, 33.83], [-7.85, -5.06, 33.36], [-8.16, -0.54, 33.4], [-6.18, 1.46, 32.66], [-5.96, -3.1, 32.65], [-8.52, -2.81, 32.37], [-10.1, 0.76, 32.35], [-8.05, 0.77, 31.79], [-4.68, -1.56, 31.79], [-6.63, -0.82, 31.58], [-8.09, 2.85, 31.59], [-8.97, -0.94, 30.85], [-7.21, -4.42, 30.8], [-7.48, -2.38, 30.67], [-10.77, 0.03, 30.5], [-6.76, 1.22, 30.22], [-5.53, -2.63, 30.22], [-9.21, -3.26, 30.02], [-9.29, 1.43, 30.16], [-10.89, -1.2, 43.34], [-1.91, 0.45, 43.35], [-4.49, 0.65, 43.24], [-5.8, 4.44, 43.24], [-3.86, 4.21, 42.82], [-9.34, -4.39, 42.81], [-2.35, 2.74, 42.68], [-12.9, -0.02, 42.67], [-4.67, 2.59, 41.98], [-3.12, -1.02, 41.97], [-3.21, 1.05, 41.7], [-6.59, 3.36, 41.7], [-11.59, -1.7, 41.15], [-1.21, 0.95, 41.14], [-5.02, 0.31, 40.81], [-5.3, 4.83, 40.81], [-12.26, 0.55, 40.11], [-3.11, 2.33, 40.11], [-5.68, 2.64, 39.66], [-2.83, -0.05, 39.65], [-0.78, -0.1, 39.26], [-10.74, -2.44, 39.27], [-3.75, 4.61, 38.92], [-9.74, -4.36, 38.91], [-6.12, 4.59, 38.21], [-4.53, 1.0, 38.21], [-4.63, 3.01, 37.94], [-3.52, -0.93, 37.92], [-8.56, -6.01, 37.52], [-2.59, 2.92, 37.54], [-6.44, 2.36, 37.09], [-2.34, 0.59, 37.08], [-9.25, -3.7, 36.39], [-4.49, 4.34, 36.4], [-2.67, -1.6, 35.96], [-4.25, 2.01, 35.94], [-2.21, 1.92, 35.54], [-12.16, -0.41, 35.55], [-0.73, 0.33, 35.27], [-11.15, -2.34, 35.27], [-3.06, 0.33, 34.54], [-5.95, 2.99, 34.53], [-6.04, 5.02, 34.25], [-4.93, 1.09, 34.23], [-9.97, -4.03, 33.84], [-3.97, 4.95, 33.84], [-3.42, -1.89, 33.4], [-3.7, 2.59, 33.36], [-10.65, -1.72, 32.71], [-1.48, 0.07, 32.7], [-4.0, 0.37, 32.34], [-5.6, 3.98, 32.37], [-3.6, 3.87, 31.73], [-9.09, -4.73, 31.73], [-2.14, 2.29, 31.5], [-12.52, -0.36, 31.5], [-4.51, 2.21, 30.8], [-2.77, -1.25, 30.85], [-3.09, 0.77, 30.5], [-6.35, 3.14, 30.67], [-11.13, -1.97, 30.19], [-1.09, 0.44, 30.18], [-4.9, -0.17, 30.15], [-4.95, 4.48, 30.01]], "largest_force_eV_per_A": 0.065}, "notes_on_the_results": {"warnings": ["The Fermi level has reached r²SCAN's own conduction band, whose carriers hold it back, so the barriers are less sure. The edges are read just behind the relaxed atoms."]}, "run_times": ["structure search with the learned potential PET-MAD and D3 (208 atoms): 531 s on 16 vCPUs (AMD EPYC).", "r²SCAN+rVV10 potentials and edges of a bulk crystal in our DFT code (20 atoms): 9 s on 16 vCPUs (AMD EPYC).", "HSE06 band edges of a bulk crystal in our DFT code (20 atoms): 35 s on 60 vCPUs (AMD EPYC).", "r²SCAN+rVV10 relaxation of a slab in our DFT code, 5 runs (80 to 208 atoms): 50 to 965 s each on 16 vCPUs (AMD EPYC, Intel Xeon).", "r²SCAN+rVV10 single point of a slab in our DFT code, 2 runs (208 atoms): 450 to 956 s each on 60 vCPUs (Intel Xeon).", "r²SCAN+rVV10 single point of a slab in our DFT code, 3 runs (80 to 128 atoms): 172 to 242 s each on 16 vCPUs (Intel Xeon)."]}